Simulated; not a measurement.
{"formula": "Fr2NaScBr6", "space_group": "Fm-3m", "property": "Bader charges", "method": {"name": "r²SCAN+rVV10, with Bader's analysis of the density", "program": "our DFT code", "known_error": "In our tests on over 100 crystals, our DFT code's and VASP's mean charges of an element differed by 0.01 e in the median, and by about 0.3 e at most, in perchlorates, where our DFT code's match a calculation with all the electrons."}, "notes": ["A Bader charge is not an oxidation state: in a salt it's usually smaller, and in an alloy it also counts how the atoms share the space.", "Our own script averages the atoms' charges, and gives any maximum of the density on a bond between two like atoms of a non-metal or metalloid to those atoms.", "The values leave out spin–orbit coupling.", "The remaining notes are on the crystal's structure and ground state.", "Nearly all the compounds of Fr from which the hull is built are copies of like elements' compounds, so a missing competing phase is likelier than usual.", "The gap of a halide in r²SCAN+rVV10 is typically 25 to 35% too narrow, by our tests."], "structure": {"cell": {"a": 11.039}, "sites": [["Fr", "8c", 0.25, 0.25, 0.25], ["Na", "4a", 0, 0, 0], ["Sc", "4b", 0.5, 0.5, 0.5], ["Br", "24e", 0.2605, 0, 0]], "relaxed_in": "r²SCAN+rVV10", "starting_structure": "a guess, made by putting other elements into another crystal's structure, with its cell estimated from like compounds, by learned potentials and a fit to DFT's volumes"}, "values": {"mean_charges_e": {"Fr": 0.87, "Na": 0.87, "Sc": 1.93, "Br": -0.76}, "mean_basin_volumes_Å3": {"Fr": 42.5, "Na": 9.1, "Sc": 10.3, "Br": 38.7}}, "ground_state": {"method": "r²SCAN+rVV10", "program": "our DFT code", "energy_above_hull_meV_per_atom": 0, "magnetic_order": "none"}, "run_times": {"this_property": ["Our DFT code, r²SCAN+rVV10 single point with Bader charges (10 atoms, 5×5×5 k-mesh): 39 s on 4 vCPUs (Intel Xeon)."]}}